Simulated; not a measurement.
{"property": "how strain changes a point defect's energies", "host": "zircon-type HfSiO4", "formula": "HfSiO4", "defect": "Si on a site of Hf paired with a vacancy of O", "symbol": "Si_Hf–v_O", "method": "Plane-wave PAW DFT, in a supercell of 180 sites with one k-point away from Γ, Gaussian smearing of 0.01 eV and no symmetry, at 0 K and without vibrations, dispersion or spin–orbit coupling. Each charge starts from its own lowest site, structure and spin, which a search of many sites, rebonded shapes and random moves had found in r²SCAN and HSE06, without strain and with an older build. HSE06 relaxed the atoms to 0.005 eV/Å without strain, and to 0.01 at each strain of the series. DD-r²SCAN and r²SCAN each moved the atoms again, without strain. Each method has its own lattice and elastic constants, and its cutoff's middle is 510 eV in HSE06, 570 eV in DD-r²SCAN and 570 eV in r²SCAN. DD-r²SCAN is a dielectric-dependent global hybrid on r²SCAN, whose 26.9% of exact exchange is the inverse of r²SCAN's optical permittivity. Each relaxed cell was searched for lower electronic states, with an open shell's net spin held. A strained one starts from the unstrained structure and magnetic order, so another form may come lower under strain. Dipoles come from the stress less the perfect supercell's, averaged over the defect's own symmetry. Charged formation energies have Kumagai and Oba's correction, with r²SCAN's static permittivity and its slope in the strain. Their dipoles take the band edge's own slope, in place of the program's estimated offset.", "known_error": "Against measurements, and as a share of their mean size, HSE06 missed the volumes of 12 dopants in Si, Ge, GaAs and diamond by 20% on average, the pressure shifts of 16 levels in Si, Ge, GaAs and InP by 19%, and the traceless dipoles of 6 defects in Si and diamond by 26%, with every clear sign right. Most of those levels' shifts are largely the band's own. No other host was checked, and so no oxide or nitride.", "definitions": "Strain and stress are positive in tension. The conventional cell's a lies along x and its b in the plane of x and y, and tensors are listed as xx, yy, zz, yz, xz and xy. The elastic dipole is minus the formation energy's slope in the strain, with the atoms' chemical potentials fixed. The relaxation volume is that energy's slope in the pressure, where 1 Å³ is 6.24 meV/GPa. It's the crystal's change of volume at a fixed number of sites. An atom's listed neighbours are only its nearest, and may leave out bonds that are over about a tenth longer. So these volumes and the series leave out the new site that a vacancy's atom may take elsewhere, which its formation volume and enthalpy would include. A charged defect's values depend on where its electrons go, and have the Fermi level tied to the valence band's top unless they name the conduction band. Where a strain splits either edge, dipoles and slopes take its mean, while the series takes the highest valence state and the lowest conduction one. Under biaxial strain the crystal is a film on the named plane with a free face, and under uniaxial stress a bar along the named direction with free sides, both by linear elasticity. Slopes are for the printed orientation under each equivalent plane or direction. The series takes at each sign the one that lowers the energy most, as if the defect could turn. Each charge is oriented and turned by itself, so the difference of two charges' printed slopes needn't be a level's. The values hold only for the printed form and its copies under the host's symmetry. Any form on an unlike site or along an unlike bond wasn't strained, though it can lie close in energy and have slopes of the other sign.", "notes": ["By the search it can also take the charge -2, at which it wasn't strained.", "All the methods share a supercell and k-point that needn't have the host's symmetry. Where an unpaired electron has nearly equal orbitals to choose from, that can pick one or turn the dipole.", "At a biaxial strain of +2% in HSE06, the charge +2 may have changed its form, as an atom moved 0.48 Å and its energy is 33 meV lower than the stresses account for.", "At a biaxial strain of -2% in HSE06, the charge -1 may have changed its form, as an atom moved 0.34 Å.", "At a biaxial strain of -1% in HSE06, the charge -1 may have changed its form, as an atom moved 0.32 Å.", "At a biaxial strain of +1% in HSE06, the charge -1 may have changed its form, as an atom moved 0.29 Å and its energy is 23 meV lower than the stresses account for.", "At a biaxial strain of +2% in HSE06, the charge -1 may have changed its form, as an atom moved 0.32 Å."], "host_crystal": {"space_group": "I4_1/amd", "a_b_c_Å": {"HSE06": [6.591, 6.591, 5.958], "DD-r²SCAN": [6.552, 6.552, 5.937], "r²SCAN": [6.581, 6.581, 5.971]}, "volume_per_atom_Å3": {"HSE06": 10.78, "DD-r²SCAN": 10.62, "r²SCAN": 10.78}, "bulk_modulus_GPa": {"HSE06": 231, "DD-r²SCAN": 248, "r²SCAN": 235}, "elastic_constants_in_HSE06_GPa": {"C11": 438, "C12": 66, "C13": 155, "C33": 507, "C44": 116, "C66": 53}, "band_gap_eV": {"HSE06": 7.24, "DD-r²SCAN": 8.67, "r²SCAN": 5.99}, "gap_under_pressure_meV_per_GPa": {"HSE06": 24.6, "DD-r²SCAN": 24.3, "r²SCAN": 24.8}, "dipole_to_add_per_unit_charge_for_the_conduction_band_in_HSE06_eV": [5.8, 5.8, 5.3, 0.0, 0.0, 0.0]}, "states": [{"charge": 2, "net_spin_μB": 0, "structure_in_HSE06": {"point_group_within_0.1_Å": "m", "in_words": "One Si lies between the sites, with 4 O at 1.55 to 1.75 Å. One Si has 6 O at 1.81 to 1.89 Å, and lies 0.37 Å from a site of Hf, which in the perfect crystal has 8 neighbours at a mean 2.19 Å. A site of Si, which in the perfect crystal has 4 neighbours at a mean 1.62 Å, is empty, with 3 O at 1.66 to 1.67 Å from its middle. A site of O, which in the perfect crystal has 3 neighbours at a mean 2.00 Å, is empty, with 1 Hf at 2.25 Å and 1 Si at 2.58 Å from its middle. The host's other largest moves are O by 0.63 Å, O by 0.55 Å, O by 0.53 Å and O by 0.38 Å.", "nearest_atoms_Å": ["Si 0.00 -0.11 2.40", "Si 0.00 -0.90 -1.56", "O 0.00 -1.57 -0.17", "O 1.21 0.01 -2.09", "O -1.21 0.01 -2.09", "O 0.00 -1.99 -2.92", "O 1.57 -0.06 1.48", "O -1.55 -0.06 1.46", "O 0.00 -1.94 2.47", "O 0.00 1.78 2.38", "O 1.16 -0.08 3.88", "O -1.16 -0.08 3.88", "Hf 0.00 3.32 0.52"]}, "Bader_charges_and_volumes_in_HSE06": "Si +3.29 e and 2.9 Å³; Si +3.31 e and 2.9 Å³; the perfect host's Hf +2.85 e and 9.4 Å³; the perfect host's O -1.54 e and 13.1 Å³; the perfect host's Si +3.30 e and 2.8 Å³", "elastic_dipole_eV": {"HSE06": [-29.7, -7.7, 0.2, 2.1, 0.0, 0.0], "DD-r²SCAN": [-32.4, -9.6, -1.0, 2.0, 0.0, 0.0], "r²SCAN": [-30.6, -8.8, -0.9, 2.0, 0.0, 0.0]}, "relaxation_volume_Å3": {"HSE06": -10.1, "DD-r²SCAN": -10.6, "r²SCAN": -10.5}, "relaxation_volume_with_the_Fermi_level_at_the_conduction_band_Å3": {"HSE06": -2.3, "DD-r²SCAN": -2.8, "r²SCAN": -2.6}, "slopes_of_the_formation_energy": {"meV_per_%_of_biaxial_strain": {"(0 0 1)": {"HSE06": 375, "DD-r²SCAN": 414, "r²SCAN": 388}}, "meV_per_%_of_strain_under_uniaxial_stress": {"[1 0 0]": {"HSE06": 294, "DD-r²SCAN": 316, "r²SCAN": 298}, "[0 1 0]": {"HSE06": 63, "DD-r²SCAN": 76, "r²SCAN": 70}}}}, {"charge": 0, "net_spin_μB": 0, "structure_in_HSE06": {"point_group_within_0.1_Å": "m", "in_words": "One Si has 5 O at 1.70 to 1.90 Å, and lies 0.72 Å from a site of Hf, which in the perfect crystal has 8 neighbours at a mean 2.19 Å. A site of O, which in the perfect crystal has 3 neighbours at a mean 2.00 Å, is empty, with 1 Si at 1.41 Å, 1 Hf at 2.22 Å and 1 Si at 2.68 Å from its middle. The host's other largest moves are O by 0.37 Å and O by 0.37 Å.", "nearest_atoms_Å": ["Si -1.24 0.00 -0.51", "Si 2.28 0.00 1.46", "O -2.10 0.00 -1.97", "O -2.73 0.00 0.39", "O -0.96 1.74 -0.39", "O -0.96 -1.74 -0.39", "O 0.24 0.00 -1.71", "Hf 2.48 0.00 -1.34"]}, "Bader_charges_and_volumes_in_HSE06": "Si +3.28 e and 3.5 Å³", "elastic_dipole_eV": {"HSE06": [-7.2, -22.5, -1.9, 0.0, 5.2, 0.0], "DD-r²SCAN": [-8.5, -24.0, -2.8, 0.0, 5.2, 0.0], "r²SCAN": [-8.0, -22.5, -2.4, 0.0, 4.8, 0.0]}, "relaxation_volume_Å3": {"HSE06": -8.3, "DD-r²SCAN": -8.5, "r²SCAN": -8.4}, "slopes_of_the_formation_energy": {"meV_per_%_of_biaxial_strain": {"(0 0 1)": {"HSE06": 285, "DD-r²SCAN": 309, "r²SCAN": 290}}, "meV_per_%_of_strain_under_uniaxial_stress": {"[1 0 0]": {"HSE06": 55, "DD-r²SCAN": 65, "r²SCAN": 61}, "[0 1 0]": {"HSE06": 216, "DD-r²SCAN": 228, "r²SCAN": 214}}}}, {"charge": -1, "net_spin_μB": 1, "structure_in_HSE06": {"point_group_within_0.04_Å": "1", "in_words": "One Si has 3 O at 1.73 to 1.76 Å, and lies 0.58 Å from a site of Hf, which in the perfect crystal has 8 neighbours at a mean 2.19 Å. A site of O, which in the perfect crystal has 3 neighbours at a mean 2.00 Å, is empty, with 1 Si at 1.41 Å, 1 Hf at 2.23 Å and 1 Si at 2.62 Å from its middle. The largest moments, in μB, are 0.57 on Si.", "nearest_atoms_Å": ["Si -1.25 0.15 -0.33", "Si 2.31 -0.15 1.27", "O -2.86 -0.04 0.27", "O -0.99 1.86 -0.52", "O -1.96 -0.08 -1.94", "Hf 2.50 -0.15 -1.52"]}, "Bader_charges_and_volumes_in_HSE06": "Si +2.47 e and 8.1 Å³", "elastic_dipole_eV": {"HSE06": [1.9, -3.5, 0.5, 1.5, 0.3, -1.1], "DD-r²SCAN": [1.5, -4.3, 0.4, 1.7, 0.4, -1.1], "r²SCAN": [1.2, -4.6, 0.8, 1.5, 0.4, -0.9]}, "relaxation_volume_Å3": {"HSE06": -0.4, "DD-r²SCAN": -0.6, "r²SCAN": -0.8}, "relaxation_volume_with_the_Fermi_level_at_the_conduction_band_Å3": {"HSE06": -4.3, "DD-r²SCAN": -4.5, "r²SCAN": -4.8}, "slopes_of_the_formation_energy": {"meV_per_%_of_biaxial_strain": {"(0 0 1)": {"HSE06": 20, "DD-r²SCAN": 31, "r²SCAN": 39}}, "meV_per_%_of_strain_under_uniaxial_stress": {"[1 0 0]": {"HSE06": -19, "DD-r²SCAN": -16, "r²SCAN": -12}, "[0 1 0]": {"HSE06": 38, "DD-r²SCAN": 45, "r²SCAN": 49}}}}], "levels": [{"transition": "(+2/0)", "notes": ["These charges' lowest forms are different centres, on unlike sites, along unlike axes or with their parts exchanged. So this level and its shifts hold only if the defect can move from one to the other."], "above_the_valence_band_eV": {"HSE06": 3.79, "DD-r²SCAN": 4.54, "r²SCAN": 2.88}, "growth_of_its_distance_from_the_valence_band_meV_per_GPa": {"HSE06": 6, "DD-r²SCAN": 6, "r²SCAN": 7}, "growth_of_its_distance_from_the_conduction_band_meV_per_GPa": {"HSE06": 19, "DD-r²SCAN": 18, "r²SCAN": 18}}, {"transition": "(0/-1)", "above_the_valence_band_eV": {"HSE06": 4.83, "DD-r²SCAN": 5.66, "r²SCAN": 3.94}, "growth_of_its_distance_from_the_valence_band_meV_per_GPa": {"HSE06": 50, "DD-r²SCAN": 49, "r²SCAN": 48}, "growth_of_its_distance_from_the_conduction_band_meV_per_GPa": {"HSE06": -25, "DD-r²SCAN": -25, "r²SCAN": -23}}], "agreement_of_the_methods": "Each of the defect's volumes and slopes has 3 methods. Of the 18 that aren't close to zero, they agree on every sign, and their range is a median 9% of the largest size. They agree on the order of the charges' volumes.", "series_in_HSE06": {"hydrostatic_pressure": {"volume_change_%": [-1.5, 0.0, 1.5], "pressure_GPa": [3.61, 0.0, -3.33], "band_gap_eV": [7.323, 7.238, 7.152], "charge_+2": {"change_in_formation_energy_meV": [-228, 0, 176], "the_same_at_the_conduction_band_meV": [-59, 0, 3], "mean_distance_from_Si_to_its_3_nearest_O_Å": [1.58, 1.584, 1.588], "mean_distance_from_Si_to_its_6_nearest_O_Å": [1.845, 1.853, 1.859], "mean_distance_from_an_empty_site_of_O_to_its_neighbours_less_any_that_has_left_its_site_Å": [2.396, 2.415, 2.428]}, "charge_0": {"change_in_formation_energy_meV": [-198, 0, 163], "mean_distance_from_Si_to_its_5_nearest_O_Å": [1.772, 1.776, 1.779], "mean_distance_from_an_empty_site_of_O_to_its_neighbours_Å": [2.078, 2.104, 2.13]}, "charge_-1": {"change_in_formation_energy_meV": [-42, 0, -16], "mean_distance_from_Si_to_its_3_nearest_O_Å": [1.786, 1.745, 1.739], "mean_distance_from_an_empty_site_of_O_to_its_neighbours_Å": [2.043, 2.087, 2.119]}, "(+2/0)_between_different_centres_above_the_valence_band_eV": [3.8, 3.785, 3.779], "(0/-1)_above_the_valence_band_eV": [4.983, 4.826, 4.647]}, "biaxial_strain_on_(0 0 1)": {"strain_%": [-2.0, -1.0, 0.0, 1.0, 2.0], "stress_GPa": [-9.11, -4.33, 0.0, 3.88, 7.31], "volume_change_per_unit_strain": 1.39, "band_gap_eV": [7.374, 7.32, 7.238, 7.15, 7.062], "rise_of_the_valence_top_beyond_its_mean_slope_meV": [-2, 1, 0, 5, 11], "charge_+2": {"change_in_formation_energy_meV": [-870, -392, 0, 302, 378], "the_same_at_the_conduction_band_meV": [-599, -229, 0, 125, 25], "mean_distance_from_Si_to_its_3_nearest_O_Å": [1.577, 1.581, 1.584, 1.587, 1.59], "mean_distance_from_Si_to_its_6_nearest_O_Å": [1.835, 1.844, 1.853, 1.86, 1.926], "mean_distance_from_an_empty_site_of_O_to_its_neighbours_less_any_that_has_left_its_site_Å": [2.388, 2.405, 2.415, 2.412, 2.501]}, "charge_0": {"change_in_formation_energy_meV": [-682, -313, 0, 258, 459], "mean_distance_from_Si_to_its_5_nearest_O_Å": [1.765, 1.771, 1.776, 1.781, 1.784], "mean_distance_from_an_empty_site_of_O_to_its_neighbours_Å": [2.06, 2.082, 2.104, 2.126, 2.15]}, "charge_-1": {"change_in_formation_energy_meV": [-291, -100, 0, -75, -218], "mean_distance_from_Si_to_its_3_nearest_O_Å": [1.822, 1.827, 1.745, 1.774, 1.775], "mean_distance_from_an_empty_site_of_O_to_its_neighbours_Å": [2.017, 2.041, 2.087, 2.111, 2.138]}, "(+2/0)_between_different_centres_above_the_valence_band_eV": [3.879, 3.825, 3.785, 3.763, 3.826], "(0/-1)_above_the_valence_band_eV": [5.217, 5.039, 4.826, 4.493, 4.15]}, "uniaxial_stress_along_[1 0 0]_unless_another_is_named": {"strain_%": [-1.0, 0.0, 1.0], "stress_GPa": [-4.05, 0.0, 3.74], "volume_change_per_unit_strain": 0.66, "band_gap_eV": [7.277, 7.238, 7.197], "charge_+2": {"direction": ["[1 0 0]", null, "[0 1 0]"], "change_in_formation_energy_meV": [-301, 0, 34], "the_same_at_the_conduction_band_meV": [-224, 0, -49], "mean_distance_from_Si_to_its_3_nearest_O_Å": [1.583, 1.584, 1.586], "mean_distance_from_Si_to_its_6_nearest_O_Å": [1.848, 1.853, 1.857], "mean_distance_from_an_empty_site_of_O_to_its_neighbours_less_any_that_has_left_its_site_Å": [2.43, 2.415, 2.437]}, "charge_0": {"direction": ["[0 1 0]", null, "[1 0 0]"], "change_in_formation_energy_meV": [-227, 0, 38], "mean_distance_from_Si_to_its_5_nearest_O_Å": [1.773, 1.776, 1.778], "mean_distance_from_an_empty_site_of_O_to_its_neighbours_Å": [2.109, 2.104, 2.13]}, "charge_-1": {"direction": ["[0 1 0]", null, "[1 0 0]"], "change_in_formation_energy_meV": [-76, 0, -37], "mean_distance_from_Si_to_its_3_nearest_O_Å": [1.818, 1.745, 1.742], "mean_distance_from_an_empty_site_of_O_to_its_neighbours_Å": [2.071, 2.087, 2.118]}, "(+2/0)_between_different_centres_above_the_valence_band_eV": [3.823, 3.785, 3.787], "(0/-1)_above_the_valence_band_eV": [4.977, 4.826, 4.751]}}, "run_times": ["HSE06 relaxation and search for lower states of the perfect supercell, in the DFT code (180 atoms): 38 s on one H200.", "HSE06 relaxation and search for lower states, in the DFT code, 5 runs (179 atoms): 39 to 44 s each on one H100.", "HSE06 relaxations and searches for lower states under strain of the perfect supercell, in the DFT code, 4 runs (180 atoms): 69 to 143 s each on one H200.", "HSE06 relaxations and searches for lower states under strain, in the DFT code, 3 runs (179 atoms): 275 to 329 s each on one H100.", "DD-r²SCAN relaxation and search for lower states of the perfect supercell, in the DFT code (180 atoms): 55 s on one H200.", "DD-r²SCAN relaxation and search for lower states, in the DFT code, 3 runs (179 atoms): 57 to 70 s each on one H100.", "r²SCAN relaxation and search for lower states of the perfect supercell, in the DFT code (180 atoms): 201 s on 16 vCPUs (AMD EPYC).", "r²SCAN relaxation and search for lower states, in the DFT code, 3 runs (179 atoms): 275 to 525 s each on 16 vCPUs (AMD EPYC 9755)."]}